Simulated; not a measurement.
{"property": "local vibrational modes of a defect", "host": "silicon", "formula": "Si", "defect": "an interstitial Al", "symbol": "Al_i", "charge": "+1", "space_group_of_the_host": "Fd-3m", "series": ["Local modes of an interstitial atom in silicon", "Local modes of Al_i in silicon, by charge", "Local modes of Al_i(+1) across hosts"], "method": "Every value is calculated by DFT, and not measured, in the plane-wave PAW program VASP 6.6.1, and is in the meta-GGA r²SCAN unless it's under another method's name. The cell has 216 sites, on the lattice of r²SCAN in our DFT code, with one mean-value k-point, a cutoff of 500 eV and the PAW files Al and Si. Its charge has a uniform background, and its forces no correction for that. Each run began with a rough one in PBEsol, from neutral atoms, whose mismatch in charge can set off a BRMIX warning there. The form and spin that it starts from were the lowest at this charge in HSE06, in a search of many sites, shapes and spins in our DFT code, in which this charge is stable for some Fermi levels. That leaves out states whose carrier spreads into the host's bands. Such a search misses a lower form in about 4% of cases. r²SCAN relaxed that start, and moved the light atom (Al#1) by ±0.02 Å along three axes. The other force constants began as the perfect supercell's in r²SCAN, with guessed springs for new bonds. Those that a local mode needs were then calculated, by further moves along it, until at least 95% of it lay along calculated moves. That analysis is by our own code. To compare methods, r²SCAN, the screened hybrid HSE06 and the GGAs PBEsol and RPBE were each set to relax the defect in a cell of 64 sites with one k-point, and to move one light atom there along its stiffest axis. All keep that one lattice. Each method's own would change its values. There is no dispersion term, spin–orbit coupling, temperature or zero-point expansion of the lattice.", "lab_check": "For modes of heavier atoms, r²SCAN passed a check against 45 measured lines in semiconductors, with none in an oxide. It found no mode for one. Its harmonic values of the rest were 2.0% off on average and 9% at worst, and its changes between defects in one host were 8% off, with the right sign in 269 of the 270 that were over 3%. HSE06 was about 2% off, and PBEsol and RPBE 3 to 4% too low. Over both H and heavier atoms, 45 isotope shifts were 4.6% off. Most of the measured lines were read in abstracts, reviews and tables, and no mode in a gap of the host's bands was among them.", "known_error": "In four defects in silicon, a 2×2×2 k-mesh changed the local modes in this cell by at most 1.3%. But it changed the two of H beside Pt by 6% and 25%, and H beside Ag didn't converge on it, so a defect with a deep level and a soft bond can be much further off. Harder PAW files at 950 eV changed 115 defects' modes by 0.5% on average and 7% at most. Moving every atom changed three defects' by at most 0.2%. A mode near a band's edge can count as local in one cell and not in another, and one can be missed if it's weakly localised, above all in a gap, or if it lies mostly on a displaced neighbour. Under 1,000 cm⁻¹ HSE06's values, which come from its forces, are now and then rough. ", "definitions": "A local mode here lies outside the perfect crystal's phonon bands (over 1% above their top, or in a gap and 2.5% clear of them), and has at least 30% of its kinetic energy on the light atoms and their neighbours. The defect's other atoms may have modes of their own, which are given apart, and only where they were calculated and lie over 2% above the bands. The point group is that of the atoms within about 3 Å of the defect, to 0.05 Å. Modes that it makes degenerate are given as one, at their mean, since the cell's shape and its k-points can split them, and can lower the point group too. Wavenumbers are harmonic unless they're called anharmonic, and are for each element's commonest isotope. Whether a mode shows in infrared absorption or Raman scattering isn't calculated. A light atom's force constants and own wavenumbers are with every other atom held, along its three principal axes, and aren't lines of a spectrum. Its quartiles are those of the wavenumbers among which its kinetic energy along that axis is shared once all atoms move. Inside the host's bands these are rough, since they rest mostly on the perfect crystal's force constants, and are no sharp lines. A small v is a vacancy.", "structure_in_r²SCAN": {"shape": "One Al lies between the sites, with 10 Si at 2.48 to 2.77 Å.", "point_group": "Td", "atoms_Å": {"Al#1": "0.000 0.000 0.000", "Si#2": "1.427 -1.437 -1.428", "Si#3": "-1.439 1.429 -1.426", "Si#4": "1.426 1.429 1.439", "Si#5": "-1.434 -1.430 1.432", "Si#6": "2.752 -0.005 0.007", "Si#7": "-0.008 -0.004 -2.753", "Si#8": "-0.008 2.755 0.007", "Si#9": "-0.003 -2.767 0.005", "Si#10": "-0.005 -0.002 2.769", "Si#11": "-2.771 0.000 0.004"}, "largest_force_left_eV/Å": 0.008}, "electrons_in_r²SCAN": {"net_spin_μB": 0, "least_gap_within_one_spin_at_the_k_point_eV": 0.66, "energies_of_other_net_spins_above_it_unrelaxed_with_64_sites_and_one_k_point_eV": {"2 μB": 0.62}}, "top_of_the_host's_phonon_bands_in_r²SCAN": "519 cm⁻¹, from the force constants of a perfect cell of 216 sites.", "local_modes": "In r²SCAN none was found about Al#1, whose motion is shared among the host's own modes, or only weakly localised.", "light_atoms_in_r²SCAN": [{"atom": "Al#1", "neighbours_Å": {"Si#2": 2.478, "Si#4": 2.479, "Si#3": 2.479, "Si#5": 2.481, "Si#6": 2.752, "Si#7": 2.753, "Si#8": 2.755, "Si#9": 2.767, "Si#10": 2.769, "Si#11": 2.771}, "principal_axes": [{"axis": "-0.66 -0.39 0.64", "force_constant_eV/Å²": 8.24, "own_wavenumber_cm⁻¹": 288, "quartiles_cm⁻¹": [180, 250, 340]}, {"axis": "-0.20 0.91 0.35", "force_constant_eV/Å²": 8.19, "own_wavenumber_cm⁻¹": 287, "quartiles_cm⁻¹": [180, 250, 340]}, {"axis": "-0.72 0.11 -0.69", "force_constant_eV/Å²": 8.16, "own_wavenumber_cm⁻¹": 287, "quartiles_cm⁻¹": [180, 250, 310]}]}], "own_wavenumber_of_Al#1_along_its_stiffest_axis": {"by_method_with_64_sites_and_one_k_point_cm⁻¹": {"r²SCAN": 287, "HSE06": 285, "PBEsol": 281, "RPBE": 286}, "methods'_range_as_%_of_their_mean": 2.3}, "bonds_by_method_with_64_sites_and_one_k_point_Å": {"mean from Al#1 to Si#2, Si#4, Si#3 and Si#5": {"r²SCAN": 2.473, "HSE06": 2.479, "PBEsol": 2.486, "RPBE": 2.486}}, "host_crystal": {"primitive_cell_Å": ["0.0000 2.7221 -2.7221", "-2.7221 -2.7221 0.0000", "0.0000 2.7221 2.7221"], "supercell_matrices": {"216 sites": [[-3, -6, -3], [-3, 0, 3], [-3, 0, -3]], "64 sites": [[-2, -4, -2], [-2, 0, 2], [-2, 0, -2]]}}, "run_times": ["r²SCAN relaxation, force constants and local modes, in VASP, in the main cell (217 atoms): 7,320 s on 32 vCPUs (Intel Xeon).", "r²SCAN relaxation and displacements, in VASP, in the small cell (65 atoms): 240 s on 16 vCPUs (AMD EPYC).", "HSE06 relaxation and displacements, in VASP, in the small cell (65 atoms): 371 s on 16 vCPUs (AMD EPYC).", "PBEsol relaxation and displacements, in VASP, in the small cell (65 atoms): 51 s on 16 vCPUs (AMD EPYC).", "RPBE relaxation and displacements, in VASP, in the small cell (65 atoms): 74 s on 16 vCPUs (Intel Xeon).", "r²SCAN single point at another spin, in VASP, in the small cell (65 atoms): 68 s on 16 vCPUs (AMD EPYC)."]}